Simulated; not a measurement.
{"formula": "CsGaCr2O8", "space_group": "C2/m", "property": "Bader charges", "method": {"name": "r²SCAN, with Bader's analysis of the density", "program": "our DFT code", "known_error": "In our tests on over 100 crystals, our DFT code's and VASP's mean charges of an element differed by 0.01 e in the median, and by about 0.3 e at most, in perchlorates, where our DFT code's match a calculation with all the electrons."}, "notes": ["Sites are numbered by element in the order of the structure's list, and are given only where an element's atoms differ by 0.05 e or more.", "A Bader charge is not an oxidation state: in a salt it's usually smaller, and in an alloy it also counts how the atoms share the space.", "Our own script averages the atoms' charges, and gives any maximum of the density on a bond between two like atoms of a non-metal or metalloid to those atoms.", "The remaining notes are on the crystal's structure and ground state.", "In a chromate or an alkali metal's vanadate, the gap in r²SCAN can be too wide, as four were by 15 to 23% in our tests."], "values": {"mean_charges_e": {"Cs": 0.93, "Ga": 2.1, "Cr": 2.22, "O": -0.93}, "charges_of_unlike_sites_e": {"O1": -0.92, "O2": -0.83, "O3": -0.99}, "mean_basin_volumes_Å3": {"Cs": 35.5, "Ga": 6.8, "Cr": 7.3, "O": 16.4}}, "structure": {"cell": {"a": 8.659, "b": 5.453, "c": 8.467, "beta": 96.25}, "sites": [["Cs", "2a", 0, 0, 0], ["Ga", "2c", 0, 0, 0.5], ["Cr", "4i", 0.3773, 0, 0.6847], ["O", "4i", 0.2264, 0, 0.5512], ["O", "4i", 0.3272, 0, 0.8611], ["O", "8j", 0.017, 0.2498, 0.3368]], "relaxed_in": "r²SCAN", "starting_structure": "a guess, made by putting other elements into a known structure and scaling its cell"}, "ground_state": {"method": "r²SCAN", "program": "our DFT code", "energy_above_hull_meV_per_atom": 0, "magnetic_order": "none"}, "notes_on_the_results": {"notes": ["The basins leave out 5% of the cell, where the density is under 0.001 electrons per bohr³."]}, "run_times": {"this_property": ["Our DFT code, r²SCAN single point with Bader charges (12 atoms, 243 k-points): 40 s on 4 vCPUs (Intel Xeon)."]}}